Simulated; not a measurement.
{"property": "ideal shear strength", "host": "GaSb", "host_structure": "zinc-blende", "load": "shear on (1 1 1) along [1 1 -2]", "hydrostatic_pressure_GPa": -2, "series": ["The ideal strength of zinc-blende GaSb in shear on (1 1 1) along [1 1 -2], by pressure"], "definition": "The crystal's (1 1 1) planes, whose normal is z, are sheared evenly towards [1 1 -2], which is x, with its atoms and the other five stresses relaxed. The pressure, which is negative in tension, is applied first and kept. Strains are from that state, and stresses are beyond it. The ideal strength is the first peak of the true stress against the engineering strain, along a path that keeps the cell's periodicity and the symmetry that the load leaves. It is an upper bound for a crystal with no defects, and real ones usually fail far below it.", "method": "r²SCAN, PBEsol and RPBE each relaxed the crystal and followed its own path, in VASP 6.6.1 (a patched build), in a cell of 2 atoms with 4,096 k-points and Gaussian smearing of 0.1 eV. All values are from plane waves to 600 eV and the PAW datasets Ga_h and Sb_d_GW. Stresses were corrected for the basis's Pulay stress. An optimiser of ours relaxed whatever the load's symmetry leaves free, until what was left should change the stress by about 1% or 0.02 GPa, though a point, even the peak, can be some 6% high where the crystal is about to give way. The highest point was then nudged, within that symmetry, and relaxed again more tightly. A fall of under 2% or 0.03 GPa isn't counted as a peak. The peak is the highest calculated point, so its strain can be off by half a step, and its stress can be about 2% low. HSE06 is a single point at r²SCAN's peak, on 125 k-points. Its stress is the slope of its energy along that path, with r²SCAN's change to the finer mesh added, so it only estimates its own peak. The runs had no spin, and at the highest stress a start from parallel moments found no lower state. r²SCAN's path was tested near its highest stress, and further back if it was unstable there. The test took the phonons by finite displacements (Phonopy), at the 16 wavevectors of a supercell of 32 atoms with 32 k-points, and long waves in every direction from the elastic constants under that stress. It misses instabilities at other wavevectors, and any that has healed by that strain. Wavevectors are in the conventional cell's reciprocal vectors. Gaps are those on the k-mesh. There is no spin–orbit coupling, zero-point motion or temperature.", "known_errors": "Values of this sort haven't been checked against measurements. In a sample of cases, a finer k-mesh with less smearing moved most peaks by under 1%, but several metals' by up to 7%. Where a curve pauses, the mesh can also decide whether that pause counts as the first peak, and so change the value severalfold. Single points in a second code, our DFT code, on the same structures gave most peak stresses within 2%, and all over 1 GPa within 6%. Where PBEsol's peak was estimated in the same way as HSE06's, as a test, it missed that functional's own by 1% at the median, but by over 10% in a few cases.", "doubts": ["Some of these results are doubtful; see the notes after them."], "peak_stress_GPa": {"r2SCAN": 4.26, "PBEsol": 3.41, "RPBE": 3.58, "HSE06": 4.42}, "agreement": "The methods span 1.01 GPa, or 26% of their mean size.", "strain_at_the_peak_percent": {"r2SCAN": 35.0, "PBEsol": 28.0, "RPBE": 35.0}, "how_the_path_ends": {"r2SCAN, PBEsol and RPBE": "The stress passes through a smooth peak."}, "earlier_instability": "In r²SCAN no tested phonon or long wave is clearly unstable at a strain of 24.5%, where the stress is 96% of its highest.", "unstrained_crystal": {"space_group": "F-43m (216)", "conventional_cell_to_which_the_indices_refer": {"r2SCAN": {"a_ang": 6.221}, "PBEsol": {"a_ang": 6.2}, "RPBE": {"a_ang": 6.406}}, "structure_r2SCAN": {"cell_ang": [[-1.27, 2.2, 3.592], [-1.27, -2.2, 3.592], [2.54, 0.0, 3.592]], "atoms_ang": ["Ga 0.000 0.000 0.000", "Sb 0.000 0.000 2.694"]}}, "path_r2SCAN": {"columns": ["strain_percent", "stress_GPa", "enthalpy_meV_per_atom", "volume_change_percent", "strain_along_z_percent", "the_Ga–Sb_bond_that_stretches_most_ang", "gap_eV"], "rows": ["0.0 | 0.0 | 0.0 | 0.0 | 0.0 | 2.694 | 0.0", "1.4 | 0.38 | 0.5 | 0.0 | 0.0 | 2.694 | 0.0", "3.5 | 0.92 | 3.1 | 0.0 | 0.0 | 2.696 | 0.0", "7.0 | 1.74 | 11.9 | 0.0 | 0.1 | 2.7 | 0.17", "10.5 | 2.44 | 25.9 | -0.1 | 0.2 | 2.707 | 0.19", "14.0 | 3.03 | 44.3 | -0.1 | 0.3 | 2.716 | 0.0", "17.5 | 3.51 | 66.4 | -0.3 | 0.4 | 2.727 | 0.0", "21.0 | 3.87 | 91.4 | -0.5 | 0.4 | 2.739 | 0.0", "24.5 | 4.09 | 118.7 | -0.9 | 0.3 | 2.751 | 0.0", "28.0 | 4.21 | 147.3 | -1.4 | 0.1 | 2.763 | 0.0", "31.5 | 4.25 | 176.4 | -2.1 | -0.2 | 2.774 | 0.0", "35.0 | 4.26 | 205.9 | -2.8 | -0.5 | 2.786 | 0.0", "38.5 | 4.25 | 235.7 | -3.7 | -1.0 | 2.795 | 0.0", "42.0 | 4.22 | 265.2 | -4.7 | -1.5 | 2.806 | 0.0", "45.5 | 4.16 | 294.1 | -5.6 | -2.0 | 2.819 | 0.0"]}, "tests_of_stability_r2SCAN": {"columns": ["strain_percent", "lowest_phonon", "stiffness_of_the_softest_long_wave_GPa"], "rows": ["24.5 | 1.39 THz at q = (0, 0.5, -0.5) | 5.7"]}, "path_PBEsol_strain_percent_and_stress_GPa": "0.0 0.0; 1.4 0.34; 3.5 0.83; 7.0 1.56; 10.5 2.17; 14.0 2.68; 17.5 3.06; 21.0 3.28; 24.5 3.37; 28.0 3.41; 31.5 3.36; 35.0 3.27", "path_RPBE_strain_percent_and_stress_GPa": "0.0 0.0; 1.4 0.3; 3.5 0.74; 7.0 1.4; 10.5 1.97; 14.0 2.45; 17.5 2.85; 21.0 3.15; 24.5 3.37; 28.0 3.51; 31.5 3.57; 35.0 3.58; 38.5 3.55; 42.0 3.48", "at_the_highest_stress_r2SCAN": {"space_group": "Cm (8)", "stresses_xx_yy_zz_yz_xz_xy_GPa_tension_positive": [0.0, -0.02, 0.0, 0.0, 4.26, 0.0], "bonds_in_the_cell_with_their_lengths_unstrained_and_here_ang": ["1 Ga–Sb: 2.69 to 2.79", "1 Ga–Sb: 2.69 to 2.78", "2 Ga–Sb: 2.69 to 2.68"], "structure": {"cell_ang": [[0.068, 2.294, 3.575], [0.068, -2.294, 3.575], [3.635, 0.0, 3.575]], "atoms_ang": ["Ga -0.045 0.000 0.047", "Sb 0.988 0.000 2.634"]}}, "gaps_there_on_HSE06's_mesh_eV": {"HSE06": 0.0, "r2SCAN": 0.0}, "notes_on_the_results": {"doubts": ["HSE06's estimate is rough, since on its coarser k-mesh the same estimate of r²SCAN's own stress is 11% off."]}, "run_times": ["r²SCAN relaxation of the crystal, in VASP, 2 runs (2 atoms): 126 to 235 s each on 16 vCPUs (AMD EPYC).", "r²SCAN relaxations along the path, in VASP, 8 runs (2 atoms): 1,216 to 2,248 s each on 16 vCPUs (AMD EPYC).", "r²SCAN single point at the peak, and a trial of moments, in VASP (2 atoms): 787 s on 16 vCPUs (AMD EPYC).", "HSE06 single point at the peak, in VASP (2 atoms): 2,484 s on 32 vCPUs (AMD EPYC).", "r²SCAN single point at the peak, in VASP (2 atoms): 25 s on 16 vCPUs (AMD EPYC).", "r²SCAN phonons and stiffness of the unstrained crystal, in VASP (32 atoms): 6,868 s on 32 vCPUs (Intel Xeon).", "r²SCAN phonons and stiffness of the strained crystal, in VASP (32 atoms): 27,815 s on 32 vCPUs (AMD EPYC).", "PBEsol relaxation of the crystal, in VASP (2 atoms): 32 s on 16 vCPUs (Intel Xeon).", "PBEsol relaxations along the path, in VASP, 2 runs (2 atoms): 577 to 1,390 s each on 16 vCPUs (AMD EPYC, Intel Xeon).", "RPBE relaxation of the crystal, in VASP (2 atoms): 60 s on 16 vCPUs (AMD EPYC).", "RPBE relaxations along the path, in VASP, 2 runs (2 atoms): 853 to 1,241 s each on 16 vCPUs (AMD EPYC)."]}